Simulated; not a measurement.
{"material": "P6₃/mmc La(0001) on I-42d AgGaTe₂(101)", "family": "metals on semiconductors and insulators", "design": {"substrate": "AgGaTe2", "film": "La", "fit": 1}, "method": "One abrupt interface between two stoichiometric slabs in vacuum, at 0 K, with the film strained to the substrate. Indices are on the axes of each space group's standard setting. Each crystal was relaxed beforehand in r²SCAN+rVV10 in VASP. The learned potential PET-MAD ranked its faces and endings, and with D3 chose the arrangement, and but for magnetic metals and some other magnets set the film's thinning and inner displacements and each slab's far face, which DFT holds as they are. r²SCAN+rVV10 in our DFT code (PAW, 480 eV, dipole correction) relaxed up to 6 Å on each side of the interface, and the same atoms of each slab alone, for up to three pairs of endings. The values are those of the pair with the highest work of separation less the cost of its two cuts, which is the potential's less what the bare slabs gain in DFT. Band edges are those of the unstrained bulk crystals in HSE06, plus any spin–orbit shift from r²SCAN in VASP, lined up by the atoms' potentials in each slab's middle, and followed to the interface along any field there.", "check_against_measurements": {"summary": "The barriers were compared with published measurements on 249 pairs, whatever face was measured and with a pair's two barriers related by its measured gap, and were 0.45 eV off for electrons and 0.53 for holes (root mean square), with the largest misses on wide gaps. Their differences between two substrates under one metal beat predicting none, though for electrons only narrowly without the gaps of over 5 eV, but those between two metals on one substrate didn't: they were 0.44 eV off against 0.38, though 70% of those measured at 0.2 eV or more had the right sign. The works were compared with those of 62 pairs, mostly from liquid drops on ceramics or glass and then raised by 28% (the median by which the solid metals' calculated surface energies exceed their liquids' measured surface tensions), and were 0.76 J/m² too high on average, most of all on nitrides, SiC and diamond, and their differences were worse than predicting none (1.04 against 0.54 J/m²). The dipole is unchecked. Where two metals' barriers were calculated to differ by 0.65 eV or more, the measured difference was typically a third of that, so a ranking of metals is the calculation's, and may not hold in real contacts. The 25 electron barriers that were calculated at 0.6 eV or less, with 1.5 eV or more for holes, were 0.5 eV too low on average. About a fifth of the library was added after this comparison: most of its magnets, ordered alloys and semimetals, every crystal of over 24 atoms, and those with Pr, Nd or a noble gas. Eleven electron barriers with those metals, seven of them Cr's, were then 0.77 eV off, or 0.43 without Cr on BN, which was 2.2 eV too low. Three more were stopped unfinished.", "properties": {"electron barrier": {"bar": "missed, with an error in a change of substrate of 0.63 eV, against a bar of 0.40 and 1.31 for predicting no change", "least_change_taken_as_resolved": "0.65 eV"}, "hole barrier": {"bar": "missed, with an error in a change of substrate of 0.80 eV, against a bar of 0.40 and 1.71 for predicting no change", "least_change_taken_as_resolved": "0.8 eV"}}, "failed": {"a barrier's change between two metals on one substrate": "an error of 0.44 eV, against a bar of 0.40 and 0.38 for predicting no change", "work of separation": "an error in a change of 1.04 J/m², against a bar of 0.45 and 0.54 for predicting no change"}}, "known_limit": "Against measurements of liquid metals on crystals with a gap, this method's works of separation did worse than predicting no change. They are those of ideal, clean faces, and can be many times the measured ones, above all on diamond, SiC and nitrides. Our DFT code often warns that a k-mesh, which is shifted off Γ, lacks the crystal's symmetry. For 107 bulk crystals with that warning, the HSE06 gaps were within 0.1 eV of VASP's. Its effect on the slabs is untested.", "warnings": ["Nothing tests how far the two crystals would react in time, or whether this interface could be grown. Other faces, endings or oxygen contents can give very different values."], "caution": "Some of these results are doubtful; see the notes after them.", "substrate": {"formula": "AgGaTe2", "space_group": "I-42d", "lattice_lengths_A": [6.32, 6.32, 12.068], "face": "(101)", "cells_in_the_ending": 1, "outer_planes_before_relaxing": "Te, Ga at 0.6 Å, Te at 1.3 Å, Ga at 2.0 Å", "on_the_relaxed_bare_face": "each element's outermost atom lies at a depth of 0.0 Å for Te, 1.2 Å for Ga and 3.2 Å for Ag", "hse06_gap_eV": 1.06, "r2scan_rvv10_gap_without_spin_orbit_coupling_eV": 0.77, "spin_orbit_coupling_included": true, "bare_ionisation_energy_eV": 5.22, "bare_electron_affinity_eV": 4.16}, "film": {"formula": "La", "space_group": "P6_3/mmc", "lattice_lengths_A": [3.75, 3.75, 11.956], "face": "(0001)", "cells_in_the_ending": 1, "outer_planes_before_relaxing": "La, La at 3.0 Å", "note": "The lattice lengths are the unstrained crystal's, and the bare levels the strained film's.", "bare_work_function_eV": 3.38}, "fit": "11 cells of La(0001) on 3 of AgGaTe₂(101), with [1-100] along [010], in 129.1 Å² and 140 atoms; the film is strained by −0.9% and −2.7% in the plane and +2.5% along its normal", "values": {"electron_barrier_eV": 0.15, "hole_barrier_eV": 0.91, "work_of_separation_J_per_m2": 2.54, "shortest_distance_across_A": 3.03, "interface_dipole_eV": -0.94}, "standard_errors": {"electron_barrier_eV": 0.2, "hole_barrier_eV": 0.2, "interface_dipole_eV": 0.2}, "definitions": {"electron_barrier_eV": "The substrate's conduction edge less the Fermi level.", "hole_barrier_eV": "The Fermi level less the substrate's valence edge.", "work_of_separation_J_per_m2": "The energy to part the interface into two relaxed slabs, with the film still strained.", "shortest_distance_across_A": "The shortest distance between an atom of the substrate and one of the film.", "interface_dipole_eV": "How far joining raises the film's levels against the substrate's, from where a common vacuum level puts them.", "standard_errors": "Rough allowances for tied endings, a field in a slab, charge in r²SCAN's bands or a semimetal's gap on the k-mesh. They aren't statistical, and leave out the method's own error."}, "search": ["the learned potential PET-MAD, with D3's dispersion, relaxed 32 placings of 2 pairs of endings, and has a work of separation of 1.94 J/m² for this one", "AgGaTe₂ ends, before relaxing and in one cell of its face, in Te, Ga at 0.6 Å, Te at 1.3 Å, Ga at 2.0 Å", "La ends, before relaxing and in one cell of its face, in La, La at 3.0 Å"], "other_endings": ["in the same DFT with AgGaTe₂ ending in Ag, Te at 0.7 Å, Ag at 1.4 Å, Te at 2.2 Å, which ranks 0.80 J/m² behind: electron barrier −0.05 eV, hole barrier 1.11 eV, dipole −0.62 eV and work of separation 1.73 J/m², with a bare ionisation energy of 5.11 eV for AgGaTe₂ and La–Ag nearest across (its joined cell's furthest atom, of Ag, moved 2.38 Å; less sure, for charge in r²SCAN's own bands, a negative barrier, a rearranged joined cell, a rearranged bare slab, the start of a reaction or of mixing, a slab that may have changed form and an unsettled relaxation)"], "bonding": "shortest distance across 3.03 Å (La–Ga, the film's atom first); contacts within 1.17 times their covalent radii and 0.7 Å of both atoms' shortest: La–Ga 13.9 per nm² at 3.03–3.55 Å, La–Te 25.6 per nm² at 3.10–3.72 Å, La–Ag 1.5 per nm² at 3.30–3.38 Å", "structure": {"cell_A": [[6.32, 0.0, 0.0], [-3.16, 20.434, 0.0], [0.0, 0.0, 46.08]], "symbols": "Ag Te Ag Te Ga Te Ga Te Ag Te Ag Te Ga Te Ga Te Ag Te Ag Te Ga Te Ga Te Ag Te Ag Te Ga Te Ga Te Ag Te Ag Te Ga Te Ga Te Ag Te Ag Te Ga Te Ga Te Ag Te Ag Te Ga Te Ga Te Ag Te Ag Te Ga Te Ga Te Ag Te Ag Te Ga Te Ga Te Ag Te Ag Te Ga Te Ga Te Ag Te Ag Te Ga Te Ga Te Ag Te Ag Te Ga Te Ga Te La La La La La La La La La La La La La La La La La La La La La La La La La La La La La La La La La La La La La La La La La La La La", "substrate_atoms": 96, "positions_from_the_learned_potential_A": [[-0.16, 16.18, 7.84], [-2.21, 17.65, 7.12], [-0.35, 19.03, 8.55], [1.73, 14.82, 9.03], [3.24, 16.98, 9.48], [1.73, 19.02, 10.3], [0.01, 14.32, 10.97], [-1.57, 16.33, 11.56], [-0.0, 18.45, 12.38], [1.47, 13.71, 13.08], [3.16, 15.78, 13.78], [1.58, 17.9, 14.58], [3.16, 19.92, 15.18], [-1.47, 15.17, 15.88], [-0.0, 17.24, 16.58], [-1.58, 19.26, 17.18], [3.16, 14.57, 17.98], [1.47, 16.64, 18.68], [3.16, 18.71, 19.38], [-1.58, 14.02, 20.18], [-0.0, 16.04, 20.78], [-1.47, 18.11, 21.48], [-0.0, 20.17, 22.18], [1.58, 15.38, 22.78], [3.3, 17.38, 23.62], [1.43, 19.45, 24.24], [-0.49, 15.26, 24.69], [-1.79, 17.22, 26.14], [-0.11, 19.32, 26.36], [0.99, 14.91, 27.87], [3.31, 16.35, 28.44], [1.74, 19.81, 28.28], [-0.16, 2.56, 7.84], [4.11, 4.02, 7.12], [-0.35, 5.41, 8.55], [1.73, 1.2, 9.03], [3.24, 3.36, 9.48], [1.73, 5.39, 10.3], [0.01, 0.7, 10.97], [4.75, 2.71, 11.56], [-0.0, 4.83, 12.38], [1.47, 0.09, 13.08], [3.16, 2.15, 13.78], [1.58, 4.28, 14.58], [3.16, 6.29, 15.18], [4.85, 1.55, 15.88], [-0.0, 3.62, 16.58], [4.74, 5.64, 17.18], [3.16, 0.95, 17.98], [1.47, 3.02, 18.68], [3.16, 5.09, 19.38], [4.74, 0.4, 20.18], [-0.0, 2.41, 20.78], [4.85, 4.48, 21.48], [-0.0, 6.55, 22.18], [1.58, 1.76, 22.78], [3.22, 3.81, 23.58], [1.51, 5.92, 24.2], [-0.16, 1.17, 24.82], [4.67, 3.26, 25.91], [-0.15, 5.34, 26.09], [1.67, 1.07, 26.99], [3.21, 2.95, 28.18], [1.59, 5.22, 28.11], [3.0, 9.37, 7.84], [0.95, 10.84, 7.12], [2.81, 12.22, 8.55], [4.89, 8.01, 9.03], [0.09, 10.17, 9.48], [-1.43, 12.2, 10.3], [3.17, 7.51, 10.97], [1.59, 9.52, 11.56], [3.16, 11.64, 12.38], [4.63, 6.9, 13.08], [-0.0, 8.97, 13.78], [-1.58, 11.09, 14.58], [-0.0, 13.1, 15.18], [1.69, 8.36, 15.88], [3.16, 10.43, 16.58], [1.58, 12.45, 17.18], [-0.0, 7.76, 17.98], [4.63, 9.83, 18.68], [-0.0, 11.9, 19.38], [1.58, 7.21, 20.18], [3.16, 9.22, 20.78], [1.69, 11.29, 21.48], [3.16, 13.36, 22.18], [4.74, 8.57, 22.78], [0.18, 10.55, 23.7], [-1.57, 12.76, 24.19], [3.03, 8.1, 24.88], [1.6, 10.09, 26.07], [3.11, 12.72, 26.27], [4.75, 7.33, 26.97], [0.17, 9.03, 28.14], [-1.39, 11.37, 28.2], [3.03, 9.85, 38.96], [-1.2, 9.85, 36.14], [4.3, 11.94, 33.18], [-0.78, 10.08, 31.07], [3.03, 13.56, 38.96], [-1.2, 13.56, 36.14], [-1.69, 15.62, 33.09], [-1.11, 13.89, 30.18], [-0.13, 11.7, 38.96], [1.96, 11.71, 36.14], [1.24, 13.22, 32.91], [1.85, 11.96, 28.84], [3.03, 17.28, 38.96], [-1.2, 17.28, 36.14], [-1.4, 19.14, 33.42], [-0.27, 17.41, 29.31], [-0.13, 15.42, 38.96], [1.96, 15.42, 36.14], [1.24, 17.45, 33.08], [2.4, 15.19, 30.96], [6.19, 0.56, 38.96], [1.96, 0.56, 36.14], [1.46, 2.16, 32.94], [2.84, 0.63, 30.34], [-0.13, 19.13, 38.96], [1.96, 19.14, 36.14], [4.89, 0.84, 33.0], [3.08, 18.81, 30.88], [-0.13, 4.27, 38.96], [1.96, 4.28, 36.14], [1.6, 6.33, 33.0], [2.83, 4.37, 30.96], [3.03, 2.42, 38.96], [5.12, 2.42, 36.14], [5.09, 4.13, 32.99], [-0.25, 2.42, 29.14], [-0.13, 7.99, 38.96], [1.96, 7.99, 36.14], [1.68, 9.77, 32.86], [2.82, 8.07, 29.43], [3.03, 6.13, 38.96], [5.12, 6.13, 36.14], [4.47, 7.69, 33.09], [-0.51, 6.52, 30.12]], "relaxed_positions_A": [[-0.16, 16.18, 7.84], [-2.21, 17.65, 7.12], [-0.35, 19.03, 8.55], [1.73, 14.82, 9.03], [3.24, 16.98, 9.48], [1.73, 19.02, 10.3], [0.01, 14.32, 10.97], [-1.57, 16.33, 11.56], [0.0, 18.45, 12.38], [1.47, 13.71, 13.08], [3.16, 15.78, 13.78], [1.58, 17.9, 14.58], [3.16, 19.92, 15.18], [-1.47, 15.17, 15.88], [0.0, 17.24, 16.58], [-1.58, 19.26, 17.18], [3.16, 14.57, 17.98], [1.47, 16.64, 18.68], [3.16, 18.71, 19.38], [-1.58, 14.02, 20.18], [0.0, 16.04, 20.78], [-1.47, 18.11, 21.48], [0.0, 20.17, 22.18], [1.58, 15.38, 22.78], [3.24, 17.47, 23.5], [1.42, 19.4, 24.3], [-1.0, 15.39, 24.13], [-1.81, 17.31, 25.96], [1.99, 19.9, 27.15], [-0.42, 14.42, 27.93], [2.87, 14.41, 28.08], [3.52, 19.98, 30.71], [-0.16, 2.56, 7.84], [4.11, 4.02, 7.12], [-0.35, 5.41, 8.55], [1.73, 1.2, 9.03], [3.24, 3.36, 9.48], [1.73, 5.39, 10.3], [0.01, 0.7, 10.97], [4.75, 2.71, 11.56], [0.0, 4.83, 12.38], [1.47, 0.09, 13.08], [3.16, 2.15, 13.78], [1.58, 4.28, 14.58], [3.16, 6.29, 15.18], [4.85, 1.55, 15.88], [0.0, 3.62, 16.58], [4.74, 5.64, 17.18], [3.16, 0.95, 17.98], [1.47, 3.02, 18.68], [3.16, 5.09, 19.38], [4.74, 0.4, 20.18], [0.0, 2.41, 20.78], [4.85, 4.48, 21.48], [0.0, 6.55, 22.18], [1.58, 1.76, 22.78], [3.16, 3.9, 23.61], [1.54, 6.07, 24.24], [0.1, 0.92, 25.04], [4.84, 3.11, 25.76], [-0.1, 5.28, 26.15], [2.12, 0.22, 26.91], [3.63, 2.18, 28.11], [1.85, 5.04, 27.98], [3.0, 9.37, 7.84], [0.95, 10.84, 7.12], [2.81, 12.22, 8.55], [4.89, 8.01, 9.03], [0.09, 10.17, 9.48], [-1.43, 12.2, 10.3], [3.17, 7.51, 10.97], [1.59, 9.52, 11.56], [3.16, 11.64, 12.38], [4.63, 6.9, 13.08], [0.0, 8.97, 13.78], [-1.58, 11.09, 14.58], [0.0, 13.1, 15.18], [1.69, 8.36, 15.88], [3.16, 10.43, 16.58], [1.58, 12.45, 17.18], [0.0, 7.76, 17.98], [4.63, 9.83, 18.68], [0.0, 11.9, 19.38], [1.58, 7.21, 20.18], [3.16, 9.22, 20.78], [1.69, 11.29, 21.48], [3.16, 13.36, 22.18], [4.74, 8.57, 22.78], [-0.04, 10.72, 23.55], [-1.79, 12.8, 24.29], [2.88, 8.48, 24.93], [1.45, 10.65, 25.87], [2.3, 13.29, 25.8], [4.8, 7.36, 26.82], [0.14, 8.63, 28.48], [-1.86, 10.65, 28.63], [3.96, 9.78, 39.02], [-0.28, 9.79, 36.2], [4.85, 11.76, 33.53], [-0.41, 9.53, 31.32], [3.96, 13.5, 39.02], [-0.28, 13.5, 36.2], [-1.63, 15.34, 32.95], [-1.89, 13.2, 30.56], [0.8, 11.64, 39.02], [2.88, 11.65, 36.2], [1.55, 13.23, 32.94], [1.34, 11.7, 28.78], [3.96, 17.22, 39.02], [-0.28, 17.22, 36.2], [-1.18, 18.72, 33.24], [1.35, 16.55, 26.15], [0.8, 15.36, 39.02], [2.88, 15.36, 36.2], [1.82, 17.47, 32.82], [1.23, 15.51, 30.44], [7.12, 0.5, 39.02], [2.88, 0.5, 36.2], [1.68, 1.95, 32.82], [3.57, -0.48, 29.78], [0.8, 19.07, 39.02], [2.88, 19.08, 36.2], [4.83, 0.48, 33.31], [4.19, 17.07, 29.18], [0.8, 4.21, 39.02], [2.88, 4.21, 36.2], [1.72, 6.12, 33.07], [3.2, 3.86, 30.64], [3.96, 2.35, 39.02], [6.04, 2.36, 36.2], [5.14, 3.99, 33.26], [0.36, 2.16, 28.65], [0.8, 7.93, 39.02], [2.88, 7.93, 36.2], [2.12, 9.7, 33.12], [2.89, 7.83, 29.44], [3.96, 6.07, 39.02], [6.04, 6.07, 36.2], [4.84, 7.5, 33.35], [-0.5, 5.89, 30.08]], "largest_force_eV_per_A": 0.183}, "notes_on_the_results": {"warnings": ["The Fermi level has reached r²SCAN's own conduction band, whose carriers hold it back, so the barriers are less sure. The edges are read just behind the relaxed atoms.", "The joined cell has rearranged, moving an atom of Te in AgGaTe₂ by 3.5 Å and an atom of La in La by 4.2 Å, and another search could end elsewhere.", "The crystals have begun to react or mix, and the values include that. These atoms have lost at least half of their shortest bonds to their own crystal, and are bonded to the other: 3 Te of AgGaTe₂ (from Ga to La), 1 Ga of AgGaTe₂ (from Te to La) and 1 La of La (from La to Te).", "In the joined cell, through much of the slab of La, some distances between neighbours have changed by about 0.6 Å beyond any strain, so it may no longer have the structure that is named.", "Relaxation hadn't settled in the joined cell (0.18 eV/Å)."]}, "run_times": ["structure search with the learned potential PET-MAD and D3 (140 atoms): 511 s on 16 vCPUs (AMD EPYC).", "r²SCAN+rVV10 potentials and edges of a bulk crystal in our DFT code (8 atoms): 8 s on 16 vCPUs (AMD EPYC).", "HSE06 band edges of a bulk crystal in our DFT code (8 atoms): 13 s on 16 vCPUs (AMD EPYC).", "r²SCAN+rVV10 relaxation of a slab in our DFT code, 5 runs (96 to 140 atoms): 312 to 3,887 s each on 16 vCPUs (AMD EPYC, Intel Xeon).", "r²SCAN+rVV10 single point of a slab in our DFT code (140 atoms): 627 s on 60 vCPUs (Intel Xeon).", "r²SCAN+rVV10 single point of a slab in our DFT code, 2 runs (96 atoms): 216 to 392 s each on 16 vCPUs (Intel Xeon).", "r²SCAN+rVV10 relaxation of a slab in our DFT code (44 atoms): 1,210 s on 16 vCPUs (AMD EPYC).", "r²SCAN+rVV10 single point of a slab in our DFT code (44 atoms): 180 s on 16 vCPUs (AMD EPYC).", "r²SCAN+rVV10 relaxation of a slab in our DFT code, 3 runs (140 atoms): 4,487 to 6,394 s each on 60 vCPUs (Intel Xeon).", "r²SCAN+rVV10 single point of a slab in our DFT code (140 atoms): 1,465 s on 60 vCPUs (Intel Xeon)."]}